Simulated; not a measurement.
{"material": "Pnma Sb₂S₃(100) on P-3m1 CaMg₂Sb₂(0001)", "family": "junctions of semiconductors and insulators", "design": {"substrate": "CaMg2Sb2", "film": "Sb2S3", "fit": 1}, "method": "One abrupt interface between two stoichiometric slabs in vacuum, at 0 K, with the film strained to the substrate. Indices are on the axes of each space group's standard setting. Each crystal was relaxed beforehand in r²SCAN+rVV10 in VASP. The learned potential PET-MAD ranked its faces and endings, and with D3 chose the arrangement, and but for magnetic metals and some other magnets set the film's thinning and inner displacements and each slab's far face, which DFT holds as they are. r²SCAN+rVV10 in our DFT code (PAW, 480 eV, dipole correction) relaxed up to 6 Å on each side of the interface, and the same atoms of each slab alone, for up to three pairs of endings. The values are those of the pair with the highest work of separation less the cost of its two cuts, which is the potential's less what the bare slabs gain in DFT. Band edges are those of the unstrained bulk crystals in HSE06, plus any spin–orbit shift from r²SCAN in VASP, lined up by the atoms' potentials in each slab's middle, and followed to the interface along any field there.", "check_against_measurements": {"summary": "The valence offsets were compared with published measurements on 103 pairs, whatever face was measured, and the conduction offsets on 40, many of them derived from measured gaps. They were 0.91 and 0.93 eV off (root mean square). Half of the valence offsets were within 0.38 eV, but 19 missed by over 1 eV, and the worst by 3.9 eV. Sorted afterwards, those with a face that is said to be made neutral by a partly filled plane, or with a warning of a field, did no better than predicting no change, and those with a gap of over 6 eV were about 1.2 eV off. The work and the dipole are unchecked. About a fifth of the library was added after this comparison: most of its magnets, ordered alloys and semimetals, every crystal of over 24 atoms, and those with Pr, Nd or a noble gas.", "properties": {"valence offset": {"bar": "missed, with a mean error in a change of 0.92 eV, against a bar of 0.35 and 1.76 for predicting no change", "least_change_taken_as_resolved": "0.95 eV"}, "conduction offset": {"bar": "missed, with a mean error in a change of 0.70 eV, against a bar of 0.35 and 1.42 for predicting no change", "least_change_taken_as_resolved": "0.95 eV"}}}, "warnings": ["Nothing tests how far the two crystals would react in time, or whether this interface could be grown. Other faces, endings or oxygen contents can give very different values."], "substrate": {"formula": "CaMg2Sb2", "space_group": "P-3m1", "lattice_lengths_A": [4.652, 4.652, 7.538], "face": "(0001)", "cells_in_the_ending": 1, "outer_planes_before_relaxing": "Mg, Sb at 0.9 Å, Ca at 2.8 Å", "on_the_relaxed_bare_face": "each element's outermost atom lies at a depth of 0.0 Å for Mg, 0.6 Å for Sb and 2.6 Å for Ca", "hse06_gap_eV": 1.17, "r2scan_rvv10_gap_without_spin_orbit_coupling_eV": 1.15, "spin_orbit_coupling_included": true, "bare_ionisation_energy_eV": 3.88, "bare_electron_affinity_eV": 2.7}, "film": {"formula": "Sb2S3", "space_group": "Pnma", "lattice_lengths_A": [11.443, 3.839, 11.22], "face": "(100)", "cells_in_the_ending": 1, "outer_planes_before_relaxing": "S, SbS at 0.8 Å, SbS at 1.9 Å, SbS at 2.8 Å", "on_the_relaxed_bare_face": "each element's outermost atom lies at a depth of 0.0 Å for S and 0.6 Å for Sb", "note": "The lattice lengths are the unstrained crystal's, and the bare levels the strained film's.", "hse06_gap_eV": 1.78, "r2scan_rvv10_gap_without_spin_orbit_coupling_eV": 1.47, "spin_orbit_coupling_included": true, "bare_ionisation_energy_eV": 5.88, "bare_electron_affinity_eV": 4.1}, "fit": "2 cells of Sb₂S₃(100) on 5 of CaMg₂Sb₂(0001), with [010] along [1-100], in 93.7 Å² and 155 atoms; the film is strained by +4.9% and +3.6% in the plane and −2.9% along its normal", "values": {"valence_offset_eV": -1.55, "conduction_offset_eV": -0.94, "work_of_separation_J_per_m2": 0.51, "shortest_distance_across_A": 2.49, "interface_dipole_eV": 0.46, "alignment": "staggered (type II), with the lower conduction edge in Sb₂S₃ and the higher valence edge in CaMg₂Sb₂"}, "standard_errors": {}, "definitions": {"valence_offset_eV": "The film's valence edge less the substrate's.", "conduction_offset_eV": "The film's conduction edge less the substrate's.", "work_of_separation_J_per_m2": "The energy to part the interface into two relaxed slabs, with the film still strained.", "shortest_distance_across_A": "The shortest distance between an atom of the substrate and one of the film.", "interface_dipole_eV": "How far joining raises the film's levels against the substrate's, from where a common vacuum level puts them."}, "search": ["the learned potential PET-MAD, with D3's dispersion, relaxed 32 placings, and has a work of separation of 0.61 J/m² for this one", "CaMg₂Sb₂ ends, before relaxing and in one cell of its face, in Mg, Sb at 0.9 Å, Ca at 2.8 Å", "Sb₂S₃ ends, before relaxing and in one cell of its face, in S, SbS at 0.8 Å, SbS at 1.9 Å, SbS at 2.8 Å"], "other_endings": [], "bonding": "shortest distance across 2.49 Å (S–Mg, the film's atom first); contacts within 1.17 times their covalent radii and 0.7 Å of both atoms' shortest: S–Mg 3.2 per nm² at 2.49–2.51 Å, Sb–Sb 1.1 per nm² at 3.01 Å", "structure": {"cell_A": [[0.0, 8.057, 0.0], [-11.63, -4.029, 0.0], [0.0, 0.0, 57.6]], "symbols": "Mg Sb Ca Sb Mg Mg Sb Ca Sb Mg Mg Sb Ca Sb Mg Mg Sb Ca Sb Mg Mg Sb Ca Sb Mg Mg Sb Ca Sb Mg Mg Sb Ca Sb Mg Mg Sb Ca Sb Mg Mg Sb Ca Sb Mg Mg Sb Ca Sb Mg Mg Sb Ca Sb Mg Mg Sb Ca Sb Mg Mg Sb Ca Sb Mg Mg Sb Ca Sb Mg Mg Sb Ca Sb Mg S Sb S S Sb Sb S S Sb S S Sb S S Sb Sb S S Sb S S Sb S S Sb Sb S S Sb S S Sb S S Sb Sb S S Sb S S Sb S S Sb Sb S S Sb S S Sb S S Sb Sb S S Sb S S Sb S S Sb Sb S S Sb S S Sb S S Sb Sb S S Sb S", "substrate_atoms": 75, "positions_from_the_learned_potential_A": [[-6.98, 1.35, 7.09], [-9.3, 2.69, 7.69], [-9.3, 0.0, 9.64], [-6.98, 1.34, 11.47], [-9.3, 2.69, 12.4], [-6.98, 1.34, 14.38], [-9.3, 2.69, 15.3], [-9.3, 0.0, 17.16], [-6.98, 1.34, 19.01], [-9.3, 2.69, 19.94], [-6.98, 1.34, 21.91], [-9.3, 2.67, 22.82], [-9.38, -0.03, 24.73], [-6.94, 1.39, 26.66], [-9.35, 2.68, 27.27], [-2.33, 1.35, 7.09], [-4.65, 2.69, 7.69], [-4.65, 0.0, 9.64], [-2.33, 1.34, 11.47], [-4.65, 2.69, 12.4], [-2.33, 1.34, 14.38], [-4.65, 2.69, 15.3], [-4.65, 0.0, 17.16], [-2.33, 1.34, 19.01], [-4.65, 2.69, 19.94], [-2.33, 1.34, 21.91], [-4.66, 2.71, 22.81], [-4.64, 0.06, 24.64], [-2.25, 1.33, 26.2], [-4.42, 2.65, 27.24], [-4.65, 5.38, 7.09], [-6.98, -1.34, 7.69], [-6.97, 4.03, 9.64], [-4.65, 5.37, 11.47], [-6.98, -1.34, 12.4], [-4.65, 5.37, 14.38], [-6.98, -1.34, 15.3], [-6.98, 4.03, 17.16], [-4.65, 5.37, 19.01], [-6.98, -1.34, 19.94], [-4.65, 5.37, 21.91], [-6.99, -1.34, 22.84], [-7.04, 4.0, 24.7], [-4.67, 5.39, 26.43], [-7.06, -1.33, 27.11], [-9.31, -2.68, 7.09], [-0.0, 2.69, 7.69], [-11.63, -4.03, 9.64], [-9.3, -2.69, 11.47], [0.0, 2.69, 12.4], [-9.3, -2.69, 14.38], [0.0, 2.69, 15.3], [0.0, 0.0, 17.16], [-9.3, -2.69, 19.01], [0.0, 2.69, 19.94], [-9.3, -2.69, 21.91], [-11.61, -1.35, 22.79], [-11.58, 4.0, 24.68], [-9.38, -2.68, 26.68], [-0.17, 2.62, 27.67], [-0.0, 5.38, 7.09], [-2.33, 6.72, 7.69], [-2.32, 4.03, 9.64], [-11.63, 1.34, 11.47], [-2.33, 6.71, 12.4], [-11.63, 1.34, 14.38], [-2.33, 6.71, 15.3], [-2.33, 4.03, 17.16], [-11.63, 1.34, 19.01], [-2.33, 6.71, 19.94], [-11.63, 1.34, 21.91], [-2.33, 6.71, 22.81], [-2.22, 4.03, 24.65], [-0.01, 5.31, 26.62], [-2.26, 6.83, 27.37], [-9.68, -2.69, 50.51], [-11.33, 3.35, 49.89], [-6.83, 3.35, 49.77], [-1.57, 5.38, 48.9], [-7.92, -2.68, 48.66], [-3.89, 3.35, 48.01], [-10.51, 3.35, 47.61], [-5.16, 5.36, 47.03], [-0.62, 5.47, 46.65], [-2.37, 3.37, 46.04], [-8.13, -2.67, 44.99], [-6.38, 3.44, 44.37], [-10.96, 3.35, 44.07], [-4.61, 5.37, 43.36], [-9.71, -2.69, 43.05], [-2.23, 3.4, 42.4], [-7.32, 3.38, 42.12], [-0.99, 5.41, 41.41], [-5.55, 5.32, 41.1], [-3.82, 3.39, 40.47], [-9.62, -2.64, 39.47], [-11.36, 3.29, 38.87], [-6.79, 3.39, 38.56], [-1.5, 5.4, 37.85], [-8.02, -2.65, 37.55], [-3.89, 3.35, 36.89], [-10.42, 3.36, 36.61], [-5.13, 5.36, 35.87], [-0.55, 5.46, 35.59], [-2.28, 3.36, 34.97], [-8.11, -2.78, 33.79], [-6.62, 3.28, 33.39], [-10.93, 3.45, 32.78], [-4.43, 5.52, 32.24], [-9.68, -2.7, 31.76], [-1.52, 3.15, 31.54], [-7.38, 3.23, 30.98], [-1.03, 5.3, 30.51], [-5.17, 5.33, 29.44], [-3.82, 3.27, 29.56], [-9.68, 1.34, 50.51], [-11.33, -0.68, 49.89], [-6.83, -0.68, 49.77], [-1.57, 1.35, 48.9], [-7.92, 1.35, 48.66], [-3.89, -0.68, 48.01], [-10.51, -0.67, 47.61], [-5.16, 1.33, 47.03], [-0.62, 1.44, 46.65], [-2.37, -0.66, 46.04], [-8.13, 1.35, 44.99], [-6.38, -0.59, 44.37], [-10.96, -0.68, 44.07], [-4.61, 1.34, 43.36], [-9.71, 1.33, 43.05], [-2.23, -0.63, 42.4], [-7.32, -0.65, 42.12], [-0.99, 1.38, 41.41], [-5.55, 1.29, 41.1], [-3.82, -0.64, 40.47], [-9.62, 1.39, 39.47], [-11.36, -0.74, 38.87], [-6.79, -0.64, 38.56], [-1.5, 1.37, 37.85], [-8.02, 1.38, 37.55], [-3.89, -0.68, 36.89], [-10.42, -0.67, 36.61], [-5.13, 1.34, 35.87], [-0.55, 1.43, 35.59], [-2.28, -0.67, 34.97], [-8.22, 1.4, 33.93], [-6.14, -0.77, 33.18], [-10.85, -0.75, 32.95], [-4.63, 1.21, 32.34], [-9.6, 1.47, 31.88], [-2.5, 7.01, 31.66], [-7.36, -0.61, 31.01], [-0.44, 1.69, 29.95], [-5.78, 1.34, 30.17], [-3.61, -0.74, 29.41]], "relaxed_positions_A": [[-6.98, 1.35, 7.09], [-9.3, 2.69, 7.69], [-9.3, 0.0, 9.64], [-6.98, 1.34, 11.47], [-9.3, 2.69, 12.4], [-6.98, 1.34, 14.38], [-9.3, 2.69, 15.3], [-9.3, 0.0, 17.16], [-6.98, 1.34, 19.01], [-9.3, 2.69, 19.94], [-6.98, 1.34, 21.91], [-9.3, 2.67, 22.84], [-9.41, -0.02, 24.72], [-6.93, 1.42, 26.8], [-9.36, 2.69, 27.35], [-2.33, 1.35, 7.09], [-4.65, 2.69, 7.69], [-4.65, 0.0, 9.64], [-2.33, 1.34, 11.47], [-4.65, 2.69, 12.4], [-2.33, 1.34, 14.38], [-4.65, 2.69, 15.3], [-4.65, 0.0, 17.16], [-2.33, 1.34, 19.01], [-4.65, 2.69, 19.94], [-2.33, 1.34, 21.91], [-4.66, 2.71, 22.85], [-4.63, 0.08, 24.64], [-2.23, 1.34, 26.23], [-4.39, 2.66, 27.22], [-4.65, 5.38, 7.09], [-6.98, -1.34, 7.69], [-6.97, 4.03, 9.64], [-4.65, 5.37, 11.47], [-6.98, -1.34, 12.4], [-4.65, 5.37, 14.38], [-6.98, -1.34, 15.3], [-6.98, 4.03, 17.16], [-4.65, 5.37, 19.01], [-6.98, -1.34, 19.94], [-4.65, 5.37, 21.91], [-6.99, -1.34, 22.88], [-7.07, 4.0, 24.7], [-4.68, 5.41, 26.44], [-7.09, -1.32, 27.11], [-9.31, -2.68, 7.09], [-0.0, 2.69, 7.69], [-11.63, -4.03, 9.64], [-9.3, -2.69, 11.47], [0.0, 2.69, 12.4], [-9.3, -2.69, 14.38], [0.0, 2.69, 15.3], [0.0, 0.0, 17.16], [-9.3, -2.69, 19.01], [0.0, 2.69, 19.94], [-9.3, -2.69, 21.91], [-11.61, -1.35, 22.8], [-11.58, 3.99, 24.67], [-9.39, -2.69, 26.68], [-0.14, 2.61, 27.68], [-0.0, 5.38, 7.09], [-2.33, 6.72, 7.69], [-2.32, 4.03, 9.64], [-11.63, 1.34, 11.47], [-2.33, 6.71, 12.4], [-11.63, 1.34, 14.38], [-2.33, 6.71, 15.3], [-2.33, 4.03, 17.16], [-11.63, 1.34, 19.01], [-2.33, 6.71, 19.94], [-11.63, 1.34, 21.91], [-2.33, 6.7, 22.83], [-2.19, 4.03, 24.65], [-0.0, 5.31, 26.68], [-2.25, 6.83, 27.31], [-9.64, -2.66, 50.55], [-11.29, 3.38, 49.93], [-6.79, 3.38, 49.81], [-1.53, 5.41, 48.94], [-7.88, -2.66, 48.7], [-3.84, 3.38, 48.05], [-10.47, 3.38, 47.65], [-5.12, 5.39, 47.07], [-0.58, 5.5, 46.69], [-2.33, 3.4, 46.07], [-8.08, -2.65, 45.03], [-6.34, 3.46, 44.41], [-10.92, 3.37, 44.11], [-4.57, 5.4, 43.4], [-9.67, -2.67, 43.09], [-2.19, 3.43, 42.44], [-7.28, 3.4, 42.16], [-0.94, 5.43, 41.45], [-5.51, 5.34, 41.14], [-3.78, 3.41, 40.51], [-9.57, -2.62, 39.51], [-11.32, 3.32, 38.91], [-6.75, 3.41, 38.6], [-1.46, 5.42, 37.89], [-7.97, -2.62, 37.59], [-3.85, 3.37, 36.93], [-10.38, 3.38, 36.64], [-5.08, 5.39, 35.91], [-0.51, 5.49, 35.63], [-2.24, 3.38, 35.01], [-8.12, -2.8, 33.83], [-6.65, 3.24, 33.4], [-10.95, 3.42, 32.83], [-4.4, 5.54, 32.28], [-9.7, -2.71, 31.83], [-1.56, 3.14, 31.55], [-7.41, 3.2, 31.01], [-1.02, 5.31, 30.59], [-5.18, 5.32, 29.41], [-3.83, 3.27, 29.57], [-9.64, 1.36, 50.55], [-11.29, -0.65, 49.93], [-6.79, -0.65, 49.81], [-1.53, 1.38, 48.94], [-7.88, 1.37, 48.7], [-3.84, -0.65, 48.05], [-10.47, -0.65, 47.65], [-5.12, 1.36, 47.07], [-0.58, 1.47, 46.69], [-2.33, -0.63, 46.07], [-8.08, 1.38, 45.03], [-6.34, -0.56, 44.41], [-10.92, -0.66, 44.11], [-4.57, 1.37, 43.4], [-9.67, 1.36, 43.09], [-2.19, -0.6, 42.44], [-7.28, -0.63, 42.16], [-0.94, 1.4, 41.45], [-5.51, 1.31, 41.14], [-3.78, -0.62, 40.51], [-9.57, 1.41, 39.51], [-11.32, -0.71, 38.91], [-6.75, -0.62, 38.6], [-1.46, 1.39, 37.89], [-7.97, 1.41, 37.59], [-3.85, -0.66, 36.93], [-10.38, -0.65, 36.64], [-5.08, 1.36, 35.91], [-0.51, 1.46, 35.63], [-2.24, -0.65, 35.01], [-8.24, 1.38, 33.99], [-6.1, -0.75, 33.19], [-10.89, -0.76, 33.01], [-4.64, 1.21, 32.38], [-9.62, 1.43, 31.91], [-2.53, 7.04, 31.65], [-7.38, -0.61, 31.06], [-0.45, 1.68, 29.99], [-5.81, 1.33, 30.16], [-3.6, -0.77, 29.38]], "largest_force_eV_per_A": 0.027}, "run_times": ["structure search with the learned potential PET-MAD and D3 (155 atoms): 375 s on 16 vCPUs (AMD EPYC).", "r²SCAN+rVV10 potentials and edges of a bulk crystal in our DFT code, 2 runs (5 to 20 atoms): 6 s each on 16 vCPUs (AMD EPYC, Intel Xeon).", "HSE06 band edges of a bulk crystal in our DFT code, 2 runs (5 to 20 atoms): 7 to 18 s each on 16 vCPUs (AMD EPYC).", "r²SCAN+rVV10 relaxation of a slab in our DFT code, 3 runs (75 to 155 atoms): 44 to 462 s each on 16 vCPUs (Intel Xeon).", "r²SCAN+rVV10 single point of a slab in our DFT code, 3 runs (75 to 155 atoms): 26 to 313 s each on 16 vCPUs (AMD EPYC, Intel Xeon)."]}